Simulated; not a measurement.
{"material": "amorphous Ge₂₃Ga₁₄S₆₃", "family": "chalcogenide glasses", "design": {"Ge": 23, "As": 0, "Sb": 0, "Si": 0, "Ga": 14, "chalcogens": {"S": 100}}, "nominal_atomic_percent": {"Ge": 23, "Ga": 14, "S": 63.0}, "method": "One small cell of this glass, which a learned potential quenched from the melt. r²SCAN-D3 in the DFT code relaxed the atoms without spin, in a cell whose volume the potential had set, and HSE06 was run on the result. A gap lies between a cell's highest filled and lowest empty levels at Γ. The gap without tail states leaves about four orbitals per hundred atoms out of each band. The formation energy is from the elements' crystals, with no correction. The quench is many orders of magnitude faster than any real melt's, and the glass has no hydrogen or pores, so a deposited film may be denser or lighter. This composition may crystallise or unmix when it is really melted. In tests r²SCAN-D3 lowered the potential's resting cells by 20 to 75 meV/atom, so the potential's structures are approximate.", "check_against_measurements": "None of these values has been checked against measurements.", "atoms_in_the_cell": {"Ga": 12, "Ge": 19, "S": 52}, "shows_crystalline_order": false, "formation_energy_ev_per_atom": -0.391, "r2scan_gap_ev": 0.501, "r2scan_gap_without_tail_states_ev": 2.163, "hse06_gap_ev": 0.847, "hse06_gap_without_tail_states_ev": 2.811, "relaxation": {"converged": true, "steps": 22, "energy_change_ev": -3.208, "largest_force_left_ev_per_angstrom": 0.041}, "structure_from_the_learned_potential": {"cubic_cell_side_angstrom": 12.903, "positions_angstrom": {"Ga": [[12.297, 5.647, 9.648], [10.191, 0.571, 9.231], [6.778, 1.125, 7.151], [8.842, 7.058, 5.887], [1.531, 5.044, 3.466], [5.906, 1.247, 3.534], [3.408, 1.989, 8.784], [4.901, 4.334, 10.958], [1.184, 8.454, 9.426], [11.039, 12.646, 12.546], [8.506, 7.784, 2.005], [1.066, 10.116, 12.808]], "Ge": [[8.571, 7.032, 9.358], [4.896, 1.747, 0.424], [10.348, 10.133, 1.179], [3.827, 3.889, 5.803], [10.995, 4.781, 2.731], [4.506, 11.125, 7.186], [1.426, 0.655, 5.302], [0.365, 1.951, 10.743], [1.56, 9.973, 6.183], [9.076, 2.241, 4.148], [6.906, 7.426, 11.88], [7.722, 10.263, 3.923], [4.064, 9.063, 10.318], [1.99, 8.71, 2.966], [9.642, 4.074, 7.353], [2.178, 4.128, 0.023], [3.741, 11.62, 1.947], [11.694, 5.125, 6.28], [9.632, 11.849, 6.196]], "S": [[10.755, 8.125, 2.018], [5.938, 2.486, 5.514], [2.044, 7.02, 4.409], [12.175, 1.299, 6.186], [0.478, 5.323, 7.694], [4.074, 9.481, 2.562], [10.706, 12.17, 1.886], [8.671, 2.073, 8.112], [5.551, 10.115, 9.089], [7.969, 0.411, 3.205], [5.171, 0.578, 8.648], [12.473, 7.587, 10.704], [0.114, 8.983, 7.497], [7.891, 5.078, 6.449], [2.143, 0.766, 10.214], [9.906, 10.183, 4.763], [10.298, 2.674, 2.212], [4.091, 12.778, 3.825], [1.169, 8.156, 0.977], [2.123, 10.301, 10.667], [5.877, 2.917, 1.984], [10.826, 0.533, 4.914], [10.669, 11.537, 8.11], [1.844, 12.014, 7.073], [1.706, 11.908, 1.136], [6.54, 6.111, 10.056], [9.942, 5.162, 9.436], [7.421, 11.906, 6.566], [8.474, 8.427, 7.678], [5.898, 2.369, 11.458], [8.844, 8.317, 11.159], [11.838, 2.138, 9.105], [3.971, 5.382, 12.75], [12.52, 1.425, 12.738], [3.659, 4.171, 9.129], [0.688, 10.165, 4.109], [7.478, 7.789, 4.095], [3.141, 7.297, 9.386], [5.18, 8.805, 12.263], [0.592, 4.885, 1.402], [0.867, 4.153, 11.037], [9.282, 0.258, 11.265], [5.24, 12.399, 0.449], [2.667, 2.02, 0.553], [8.064, 9.968, 1.282], [3.593, 9.118, 6.259], [11.619, 10.387, 12.115], [11.053, 7.065, 5.395], [3.113, 3.478, 3.681], [12.543, 4.014, 4.482], [2.26, 2.346, 6.781], [7.337, 6.263, 0.802]]}}, "structure_relaxed_by_dft": {"cubic_cell_side_angstrom": 12.903, "positions_angstrom": {"Ga": [[12.182, 5.661, 9.561], [10.064, 0.528, 9.332], [6.781, 1.165, 6.846], [8.698, 6.962, 5.917], [1.527, 5.207, 3.423], [5.978, 1.333, 3.368], [3.206, 2.09, 8.452], [4.739, 4.164, 10.784], [1.233, 8.385, 9.523], [10.948, 12.576, 12.556], [8.536, 7.716, 2.082], [0.946, 10.205, 0.172]], "Ge": [[8.471, 6.967, 9.449], [4.835, 1.767, 0.292], [10.433, 10.03, 1.317], [4.051, 4.064, 5.723], [11.192, 4.667, 2.566], [4.075, 11.407, 7.993], [2.064, 1.624, 4.064], [0.28, 1.92, 10.578], [1.92, 10.023, 6.435], [9.224, 1.96, 3.822], [6.898, 7.369, 12.025], [7.606, 10.205, 3.954], [4.01, 9.124, 10.682], [2.143, 8.891, 3.156], [9.482, 4.002, 7.467], [2.056, 4.067, 12.839], [3.638, 11.74, 2.007], [11.582, 4.884, 6.248], [9.5, 11.691, 6.32]], "S": [[10.804, 7.996, 2.111], [6.157, 2.625, 5.259], [2.422, 7.037, 4.37], [12.368, 0.78, 5.865], [0.323, 5.011, 7.701], [4.214, 9.708, 2.705], [10.889, 12.101, 1.924], [8.504, 2.042, 8.178], [5.206, 10.77, 9.807], [7.961, 0.248, 3.105], [4.995, 0.616, 8.182], [12.417, 7.498, 10.677], [0.531, 8.631, 7.39], [7.743, 5.026, 6.656], [2.198, 0.952, 10.098], [9.789, 10.06, 4.891], [10.329, 2.595, 1.987], [4.052, 0.139, 3.86], [1.177, 8.29, 1.288], [1.975, 10.166, 10.982], [5.945, 2.903, 1.783], [10.69, 0.43, 4.984], [10.598, 11.535, 8.171], [1.898, 11.837, 7.752], [1.535, 11.999, 1.427], [6.447, 6.121, 10.196], [9.875, 5.072, 9.559], [7.314, 11.92, 6.512], [8.492, 8.305, 7.748], [5.737, 2.236, 11.241], [8.73, 8.341, 11.17], [11.721, 2.051, 8.939], [3.793, 5.35, 12.492], [12.531, 1.267, 12.557], [3.942, 4.183, 8.717], [1.078, 10.432, 4.406], [7.432, 7.68, 4.134], [3.33, 7.498, 9.414], [5.137, 8.641, 12.558], [0.541, 5.052, 1.346], [0.818, 4.096, 10.894], [9.154, 0.095, 11.307], [5.12, 12.421, 0.478], [2.577, 1.992, 0.487], [8.157, 9.909, 1.352], [4.195, 9.854, 6.41], [11.639, 10.31, 12.221], [10.868, 6.729, 5.323], [3.21, 3.694, 3.463], [12.611, 3.93, 4.444], [2.377, 2.491, 6.328], [7.431, 6.153, 0.865]]}}, "run_times": ["a learned potential's quench at 0.5 K/ps in LAMMPS, 4 melts to a run, 4 runs (400 atoms): 6,430 to 8,689 s each on 4 vCPUs (AMD EPYC).", "a learned potential's quench of 6 small cells in LAMMPS (83 atoms): 437 s on 4 vCPUs (AMD EPYC).", "r²SCAN-D3 relaxation, 6 runs (77 to 83 atoms): 106 to 295 s each on 16 vCPUs (Intel Xeon).", "r²SCAN-D3 single point, 6 runs (77 to 83 atoms): 9 to 19 s each on 16 vCPUs (Intel Xeon).", "HSE06 single point, 6 runs (77 to 83 atoms): 16 to 39 s each on 16 vCPUs (Intel Xeon)."]}